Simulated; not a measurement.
{"property": "segregation of a dopant, solute or vacancy to a planar fault", "host": "Zr", "host_structure": "hcp", "fault": "I2 stacking fault on (0 0 0 1)", "guest": "interstitial C", "series": ["Interstitials at the I2 stacking fault on (0 0 0 1) in hcp Zr"], "definition": "A segregation energy is that of the cell with the guest at a site, less that with it at the reference, 12.9 Å from the fault's middle. A negative one means that the fault binds the guest.", "method": "r²SCAN, with plane waves and PAW, in a fixed periodic cell of 120 sites, in which the faults lie 26 Å apart and the guest 11.2 Å from its images. The learned potential PET-MAD, which knows no charge, relaxed 10 starts, in the empty spheres near the fault and far from it. r²SCAN relaxed every atom from 4 starts, among them the potential's lowest forms, keeping each start's symmetry. The plane waves faded out smoothly about a cutoff of 390 eV, with Gaussian smearing of 0.2 eV, and energies are taken to zero width. It was relaxed on 3×3×1 k-points, and its energy is on 6×6×2. The DFT code's search for lower electronic states ran on each final structure, on the coarser mesh, and included magnetic ones. PBEsol and RPBE repeated the main sites as single points on r²SCAN's structures, at 390 and 390 eV. The structures were scaled by 0.986 for PBEsol and 1.007 for RPBE, which brings the pure host to that functional's own volume. There is no spin–orbit coupling, and no vibration or temperature. Neighbours are listed out to 3.89 Å, or to 1.22 times the nearest one's distance if that is more.", "known_errors": "These segregation energies haven't been checked against measurements. Wider or longer cells, or denser k-meshes, moved the energies of ten substitutional solutes in nonmagnetic elemental metals by 0.005 eV (5%) on average, and at most by 0.02. Larger cells weren't tried in compounds. A search with three times the starts and no symmetry changed one of 13 cases drawn at random, none of them an interstitial, by over 0.01 eV. That was Ni in TiN, by 0.06, which can leave its site in several directions. A metal's expansion is an estimate, corrected by the finer mesh's stress and a guessed stiffness, and can differ by 0.05 Å from its relaxed structure's.", "segregation_energy_on_the_lowest_site_found_in_the_fault's_own_layers_eV": {"r2SCAN": -0.068, "PBEsol": -0.004, "RPBE": -0.033}, "agreement": "A method is within 0.01 of zero, so the sign is unsure. They span 0.064, or 183% of their mean size.", "sites": [{"height_ang": 0.0, "segregation_energy_eV": {"r2SCAN": -0.025}, "r2SCAN": {"neighbours_ang": "6 Zr at 2.280", "segregation_on_the_coarser_mesh_eV": -0.066}}, {"height_ang": -2.6, "segregation_energy_eV": {"r2SCAN": -0.068, "PBEsol": -0.004, "RPBE": -0.033}, "r2SCAN": {"neighbours_ang": "3 Zr at 2.258, 3 Zr at 2.291", "segregation_on_the_coarser_mesh_eV": -0.101}}, {"height_ang": -3.9, "segregation_energy_eV": {"r2SCAN": 1.593}, "r2SCAN": {"neighbours_ang": "3 Zr at 2.105, 1 Zr at 2.371, 1 Zr at 2.393, 3 Zr at 3.718", "segregation_on_the_coarser_mesh_eV": 1.56}}, {"height_ang": -12.91, "role": "the reference", "stands_at_eV": 0.0, "r2SCAN": {"neighbours_ang": "6 Zr at 2.267"}}], "relaxation_volume_at_the_reference_from_the_cell's_pressure_r2SCAN_ang3": 7.5, "clean_fault_r2SCAN": {"energy_mJ_per_m2": 286, "expansion_along_the_normal_ang": 0.04, "volume_for_each_site_ang3": 23.54}, "perfect_crystal_r2SCAN": {"space_group": "P6_3/mmc (194)", "unstrained_cell_to_which_the_indices_refer": {"a_ang": 3.245, "b_ang": 3.245, "c_ang": 5.155, "alpha": 90.0, "beta": 90.0, "gamma": 120.0}, "bulk_modulus_at_fixed_shape_and_sites_GPa": 95}, "structures_r2SCAN": {"about": "The atoms are those nearest the guest, in Å from it, with z along the fault's normal.", "cell_ang": [[9.734, -5.62, 0.0], [0.0, 11.24, 0.0], [-1.622, -0.937, 25.819]], "at_a_height_of_-2.6_ang": ["C 0.000 0.000 0.000", "Zr 1.609 0.929 -1.284", "Zr 0.001 -1.859 -1.283", "Zr -1.609 0.930 -1.283", "Zr -1.617 -0.934 1.325", "Zr 0.000 1.868 1.325", "Zr 1.618 -0.934 1.325", "Zr -3.290 -1.900 -1.317", "Zr 3.291 -1.899 -1.318", "Zr 0.001 3.799 -1.318", "Zr 0.010 0.006 4.023", "Zr 3.313 1.913 1.332", "Zr -0.002 -3.826 1.333", "Zr -3.315 1.912 1.333", "Zr -1.632 -0.942 -3.877", "Zr 0.003 1.888 -3.877", "Zr 1.637 -0.941 -3.877", "Zr -1.606 -2.805 3.894", "Zr -3.232 0.012 3.894", "Zr 1.626 -2.806 3.893", "Zr -1.617 2.811 3.893", "Zr 1.636 2.812 3.893", "Zr 3.253 0.011 3.893", "Zr -1.621 4.675 1.307", "Zr 3.238 -3.741 1.307", "Zr -3.240 -3.741 1.309", "Zr -4.860 -0.935 1.309", "Zr 3.236 3.759 -1.294", "Zr 4.873 0.923 -1.294", "Zr 1.637 -4.682 -1.294"], "at_the_reference": ["C 0.000 0.000 0.000", "Zr -1.607 -0.928 1.302", "Zr 1.607 0.928 -1.302", "Zr 0.000 1.856 1.301", "Zr 1.607 -0.928 1.301", "Zr 0.000 -1.856 -1.301", "Zr -1.607 0.928 -1.301", "Zr 3.271 1.889 1.319", "Zr -3.271 -1.889 -1.319", "Zr 0.000 -3.778 1.319", "Zr 3.272 -1.889 -1.319", "Zr -3.272 1.889 1.319", "Zr 0.000 3.778 -1.319", "Zr 1.633 0.943 3.880", "Zr -1.633 -0.943 -3.880", "Zr -0.002 -1.889 3.880", "Zr 1.637 -0.943 -3.880", "Zr -1.637 0.943 3.880", "Zr 0.002 1.889 -3.880", "Zr 3.245 3.754 -1.297", "Zr 4.874 0.934 -1.297", "Zr -3.245 -3.754 1.297", "Zr -1.629 4.687 1.297", "Zr 1.629 -4.687 -1.297", "Zr 3.245 -3.754 1.297", "Zr -3.245 3.754 -1.297", "Zr -4.874 -0.934 1.297", "Zr 0.001 -3.764 -3.872", "Zr 3.259 -1.883 3.872", "Zr -3.259 1.883 -3.872"]}, "run_times": ["r²SCAN relaxation of the perfect crystal, in the DFT code (2 atoms): 15 s on 8 vCPUs (AMD EPYC).", "r²SCAN relaxation of a fault, with single points of it and of the perfect crystal, in the DFT code (10 atoms): 122 s on 16 vCPUs (AMD EPYC).", "a search of a guest's sites and forms on the learned potential PET-MAD (120 atoms): 29 s on 16 vCPUs (Intel Xeon).", "r²SCAN runs of the wide cell without a guest, in the DFT code, 2 runs (120 atoms): 77 to 317 s each on 16 vCPUs (AMD EPYC, AMD EPYC 9755).", "r²SCAN relaxation and single point of a guest at one site, in the DFT code, 4 runs (121 atoms): 1,416 to 1,930 s each on 16 vCPUs (AMD EPYC, Intel Xeon).", "PBEsol search for the perfect crystal's volume, in the DFT code (2 atoms): 27 s on 8 vCPUs (Intel Xeon).", "PBEsol single points on r²SCAN's structures, in the DFT code, 2 runs (121 atoms): 475 to 625 s each on 16 vCPUs (AMD EPYC 9755, Intel Xeon 6975P-C).", "RPBE search for the perfect crystal's volume, in the DFT code (2 atoms): 25 s on 8 vCPUs (Intel Xeon).", "RPBE single points on r²SCAN's structures, in the DFT code, 2 runs (121 atoms): 553 to 819 s each on 16 vCPUs (AMD EPYC, AMD EPYC 9755)."]}